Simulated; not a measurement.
{"property": "nucleation of a metal on a surface: a small cluster, flat against heaped", "metal": "Ru", "atoms": 4, "substrate": "α-cristobalite SiO₂(101) with 2.4 OSiMe₃ and 2.4 OH per nm²", "series": ["Ru clusters on α-cristobalite SiO₂(101) with 2.4 OSiMe₃ and 2.4 OH per nm², by the number of atoms", "Clusters of 4 atoms on α-cristobalite SiO₂(101) with 2.4 OSiMe₃ and 2.4 OH per nm², by the metal", "Clusters of 4 Ru atoms, by the substrate"], "slab": "The slab was cut from the bulk crystal, with two sheets of tetrahedra. Its lowest layers are held at the bulk's places, and their cut bonds are capped with H. Its top was annealed with the learned potential PET-MAD-S 1.6, and r²SCAN+rVV10 then chose among several forms. SiMe₃ took the place of H in half of the silanols. Its cell has 160 atoms. The groups are crowded, and this is one of several ways to place them.", "method": "Plane-wave PAW DFT, with a dipole correction, a 2×2 k-mesh and 0.03 eV of Gaussian smearing, from which the energies are extrapolated to none. r²SCAN+rVV10 (cutoff 570 eV) chose the structures. PBEsol (510 eV) and rev-vdW-DF2 (510 eV) relaxed those again wherever they give a value, with no wider search. All are on r²SCAN+rVV10's lattice. HSE06+D3(BJ) (510 eV) gives single points on r²SCAN+rVV10's structures. In the DFT code each final energy had a search for lower electronic states with collinear spins, which doesn't try every magnetic order. There is no spin–orbit, zero-point or thermal term, and no vibrations were calculated. The free atom is in each method's lowest state, which needn't be the real atom's.", "search": "The learned potentials PET-MAD-S v1.6.0 and PET-OMat-S v1.0.0 (with D3) and a third one relaxed 526 random, grown and altered starts, and any that split or came within 4.3 Å of its periodic image was dropped. r²SCAN+rVV10 at 450 eV on a 1×1 k-mesh shifted off Γ began to relax 21 of their low structures, and went on with 4, of which 2 had the full settings. A potential also chose some of the relaxations' steps, but every structure here ends on DFT's own forces (at most 0.06 eV/Å, or 0.08 in the other relaxed methods).", "definitions": "A cluster is heaped if an atom sits on top of others, or stands over 1.2 Å above one and clearly further from the slab, so an upright one counts. Any other is called flat, and can be tilted, puckered or even three-dimensional. Either may be a saddle. One under which a bond of the slab has parted counts apart, as reacted. Reactions, alloying and defects weren't searched for. But for their difference, the energies are of the lower of flat and heaped, and a positive binding is a gain.", "known_errors": "This method missed our own marks against measurements. In r²SCAN+rVV10, dimers' binding on metals had a median error of 47% (0.09 eV; always guessing the measured median gives 34%), too strong in 6 of 14, with the right sign in 10 of 11 changes over 0.1 eV. Lone atoms' binding, nearly all on metals, had a median error of 26% (0.53 eV; always guessing the measured median gives 15%), too strong in 21 of 26, with the right sign in 48 of 62 changes over 0.1 eV. Whether the flat cluster of six is the lower gave the observed wetting in 50 of 59 pairs, and wrongly said 'wets' in 9 and 'does not wet' in 0, while guessing that metals alone are wetted gets 50. No nitride, silica or passivated face was among these. A search of twice the effort from another seed, on 25 random pairs of this sort, ended over 0.1 eV lower for 8 of 129 structures and as much higher for 1 (by at most 1.2 eV, or 11% of that one's binding against free atoms). It found 6 forms that the first hadn't, and missed 3. With a denser mesh (and a metal one layer thicker) or a wider sheet, the binding per atom of 12 clusters of four against free atoms moved by at most 0.09 eV (2%). Heaped less flat moved by at most 0.11 eV (10% of its mean size), but for one case whose new search missed the lowest heap, by 2.0 eV.", "doubts": ["Some of these results are doubtful; see the notes after them."], "note": "Its flat form's atoms differ in height by 1.3 Å, so that form isn't a level layer.", "energies_eV": {"heaped less flat, for the whole cluster (positive if flat is lower)": {"r²SCAN+rVV10": 0.07, "PBEsol": 0.05, "rev-vdW-DF2": 0.1, "HSE06+D3(BJ)": -0.02}, "binding per atom, against lone adatoms": {"r²SCAN+rVV10": 2.22, "PBEsol": 2.33, "rev-vdW-DF2": 2.57, "HSE06+D3(BJ)": 1.81}, "binding of the last atom, against a lone adatom": {"r²SCAN+rVV10": 3.24, "PBEsol": 3.95, "rev-vdW-DF2": 4.05}, "energy per atom over the bulk metal": {"r²SCAN+rVV10": 3.53, "PBEsol": 3.71, "rev-vdW-DF2": 3.52}, "binding per atom, against free atoms": {"r²SCAN+rVV10": 3.14, "PBEsol": 4.05, "rev-vdW-DF2": 3.64, "HSE06+D3(BJ)": 2.55}, "binding against two clusters, of 2 and 2 atoms": {"r²SCAN+rVV10": 4.41, "PBEsol": 5.35, "rev-vdW-DF2": 4.95, "HSE06+D3(BJ)": 3.64}}, "agreement_on_the_sign": {"heaped less flat, for the whole cluster (positive if flat is lower)": "too close to tell, as a value is within 0.05 eV of zero", "binding per atom, against lone adatoms": "all 4 methods agree"}, "structures_in_r²SCAN+rVV10": {"surface_cell_ang": [[12.86, 0.0], [-2.05, 12.69]], "flat": {"shape": "planar", "raised_atoms": 0, "distances_between_neighbours_ang": [2.22, 2.24, 2.25, 2.28, 3.15, 3.21], "each_atom's_nearest_in_the_slab_ang": ["O 2.25, H 2.32", "H 2.18, H 2.35, C 2.67", "H 2.06, H 2.31, C 2.61", "O 2.32"], "heights_over_the_clean_slab's_highest_atom_but_H_ang": [-1.51, -0.28, -0.38, -1.63], "largest_move_of_a_slab_atom_but_H_ang": 1.87, "bader_charge_e": 0.19, "atoms'_Hirshfeld_moments_muB": [1.2, 1.2, -1.4, -1.0], "moment_of_the_cell_muB": 0.0, "highest_filled_and_lowest_empty_level_on_the_mesh_from_the_vacuum_eV": [-3.47, -2.31], "binding_within_the_cluster_lifted_off_and_frozen_eV": 10.33, "binding_of_that_frozen_cluster_to_the_slab_eV": 2.23, "distance_to_its_periodic_image_ang": 10.4, "atoms_from_its_middle_ang": ["Ru 0.89 1.20 -0.56", "Ru 1.29 -0.61 0.67", "Ru -0.91 -1.20 0.57", "Ru -1.28 0.61 -0.68"], "nearest_slab_atoms_ang": ["H -1.72 -3.02 0.06", "H 3.31 -1.17 1.32", "O 1.82 2.95 -1.63", "H -2.72 -2.34 1.44", "H 1.38 -0.63 -1.91", "O -2.36 1.79 -2.36", "H 2.99 -1.88 -0.34", "C -2.63 -3.15 0.69", "C 3.76 -1.61 0.40", "H 3.48 1.29 -1.27", "H 0.77 3.34 1.25", "H -3.28 -1.10 -1.69", "H -2.60 2.71 -2.22", "H -3.99 -0.58 -0.18", "H 2.45 2.88 1.54", "C 1.81 3.68 1.16", "O 1.85 -1.41 -2.33", "O -1.37 -0.16 -3.78", "H 3.97 1.78 0.36", "Si 2.27 4.22 -0.55", "H 0.25 -4.35 0.76", "H -2.51 -4.08 1.23", "Si -2.15 1.23 -3.90"]}, "heaped": {"shape": "planar", "raised_atoms": 1, "distances_between_neighbours_ang": [2.23, 2.25, 2.27, 2.28, 3.18, 3.21], "each_atom's_nearest_in_the_slab_ang": ["H 2.22", "O 2.57, O 2.62, H 2.63, H 2.73, H 2.77", "H 2.10, H 2.21, H 2.33, C 2.43", "H 1.97, C 2.56"], "heights_over_the_clean_slab's_highest_atom_but_H_ang": [-1.07, -1.8, -1.02, -0.35], "largest_move_of_a_slab_atom_but_H_ang": 0.7, "bader_charge_e": 0.21, "atoms'_Hirshfeld_moments_muB": [1.5, -1.2, -1.2, 1.0], "moment_of_the_cell_muB": 0.0, "highest_filled_and_lowest_empty_level_on_the_mesh_from_the_vacuum_eV": [-3.56, -2.45], "binding_within_the_cluster_lifted_off_and_frozen_eV": 10.32, "binding_of_that_frozen_cluster_to_the_slab_eV": 2.18, "distance_to_its_periodic_image_ang": 9.9, "atoms_from_its_middle_ang": ["Ru 1.52 -0.50 -0.01", "Ru -0.46 -1.33 -0.74", "Ru -1.53 0.49 0.04", "Ru 0.47 1.34 0.71"], "nearest_slab_atoms_ang": ["H 0.88 2.76 -0.59", "H -3.35 1.29 -0.65", "H -3.60 -0.11 0.53", "H 2.75 -0.29 -1.85", "H -0.74 1.88 -1.65", "H 0.92 3.68 1.03", "C -3.92 0.90 0.23", "C 1.24 3.67 -0.03", "O -0.56 -1.94 -3.24", "O -2.06 -3.21 -1.61", "H 0.96 -3.36 0.14", "H -1.45 -2.67 1.41", "H -3.82 1.59 1.07", "H 0.08 -3.99 -1.27", "H 3.34 1.65 1.16", "O 3.48 -0.87 -2.19", "C 1.03 -4.00 -0.75", "H 1.79 -3.55 -1.40", "Si -1.90 -2.88 -3.19", "O -0.49 2.47 -2.41", "C -1.82 -3.68 1.22", "H 0.71 4.46 -0.56"]}}, "states_in_HSE06+D3(BJ)": {"flat": {"moment_of_the_cell_muB": 0.0, "highest_filled_and_lowest_empty_level_on_the_mesh_from_the_vacuum_eV": [-3.79, -1.63]}, "heaped": {"moment_of_the_cell_muB": 0.0, "highest_filled_and_lowest_empty_level_on_the_mesh_from_the_vacuum_eV": [-3.98, -1.96]}, "clean slab": {"band_edges_from_the_vacuum_on_a_2x2_mesh_through_Gamma_eV": [-7.51, -0.78]}, "D3's_part_of_heaped_less_flat_which_can_jump_with_coordination_eV": -0.01}, "lone_adatom": {"binding_against_the_free_atom_eV": {"r²SCAN+rVV10": 0.92, "PBEsol": 1.72, "rev-vdW-DF2": 1.07, "HSE06+D3(BJ)": 0.74}, "in_r²SCAN+rVV10": {"each_atom's_nearest_in_the_slab_ang": ["H 1.81, H 1.85, C 2.31, C 2.32, C 2.64"], "heights_over_the_clean_slab's_highest_atom_but_H_ang": [-0.41], "largest_move_of_a_slab_atom_but_H_ang": 0.31, "bader_charge_e": 0.15, "atoms'_Hirshfeld_moments_muB": [1.8], "moment_of_the_cell_muB": 2.0, "highest_filled_and_lowest_empty_level_on_the_mesh_from_the_vacuum_eV": [-3.65, -2.27]}}, "free_atom's_unpaired_electrons": {"r²SCAN+rVV10": 4.0, "PBEsol": 4.0, "rev-vdW-DF2": 4.0, "HSE06+D3(BJ)": 4.0}, "bulk_metal_cohesive_energy_eV": {"r²SCAN+rVV10": 6.67, "PBEsol": 7.77, "rev-vdW-DF2": 7.16}, "clean_slab_in_r²SCAN+rVV10": {"band_edges_from_the_vacuum_on_a_2x2_mesh_through_Gamma_eV": [-6.86, -0.93]}, "other_runs": "Those of the lone adatom, the clean slab and the other references are in this pair's record of two atoms, and each smaller cluster's in its own.", "notes_on_the_results": {"doubts": ["Under the flat cluster of 3, a slab atom over 4.5 Å away moved by 1.0 Å, so its energy may include a change of the surface itself.", "An atom of the flat cluster of 3 lies 1.7 Å below the slab's highest atom but H, and so in the surface or a hollow of it.", "Under the heaped cluster of 3, a slab atom over 4.5 Å away moved by 1.0 Å, so its energy may include a change of the surface itself.", "An atom of the heaped cluster of 3 lies 1.6 Å below the slab's highest atom but H, and so in the surface or a hollow of it.", "Under the flat cluster, a slab atom over 4.5 Å away moved by 1.3 Å, so its energy may include a change of the surface itself.", "An atom of the flat cluster lies 1.6 Å below the slab's highest atom but H, and so in the surface or a hollow of it.", "Under the heaped cluster, a slab atom over 4.5 Å away moved by 0.7 Å, so its energy may include a change of the surface itself.", "An atom of the heaped cluster lies 1.8 Å below the slab's highest atom but H, and so in the surface or a hollow of it.", "With 1, 2 and 3 Ru a reacted structure lies lower in r²SCAN+rVV10, so the intact ones that the energies use are only metastable."]}, "run_times": ["relaxations with a learned potential, and not DFT, 5 runs (164 atoms): 1 to 31 s each on one shared H100.", "search for a cluster's structures on the learned potential PET-MAD-S v1.6.0 (164 atoms): 1,678 s on 8 vCPUs (AMD EPYC).", "search for a cluster's structures on the learned potential PET-OMat-S v1.0.0 (164 atoms): 1,278 s on 8 vCPUs (AMD EPYC).", "r²SCAN+rVV10 points of a first look at a cluster, in the DFT code, 7 runs (164 atoms): 302 to 1,605 s each on 8 vCPUs (AMD EPYC, Intel Xeon).", "r²SCAN+rVV10 points of a first look at a cluster (first steps chosen on PET-MAD-S v1.6.0, corrected to them), in the DFT code, 9 runs (164 atoms): 424 to 1,382 s each on 8 vCPUs (AMD EPYC, Intel Xeon).", "r²SCAN+rVV10 points of a first look at a cluster (first steps chosen on PET-OMat-S v1.0.0, corrected to them), in the DFT code, 5 runs (164 atoms): 318 to 1,115 s each on 8 vCPUs (AMD EPYC, Intel Xeon).", "r²SCAN+rVV10 points that relax a cluster (first steps chosen on PET-MAD-S v1.6.0, corrected to them), in the DFT code, 3 runs (164 atoms): 540 to 1,978 s each on 8 vCPUs (AMD EPYC, Intel Xeon).", "r²SCAN+rVV10 points that relax a cluster (first steps chosen on PET-OMat-S v1.0.0, corrected to them), in the DFT code (164 atoms): 664 s on 8 vCPUs (AMD EPYC).", "r²SCAN+rVV10 points that relax a cluster, with the search for lower states (first steps chosen on PET-MAD-S v1.6.0, corrected to them), in the DFT code (164 atoms): 4,188 s on 16 vCPUs (Intel Xeon Platinum 8488C).", "r²SCAN+rVV10 points that relax a cluster, with the search for lower states (first steps chosen on PET-OMat-S v1.0.0, corrected to them), in the DFT code (164 atoms): 1,894 s on 16 vCPUs (Intel Xeon).", "PBEsol points that relax a cluster, with the search for lower states (first steps chosen on PET-MAD-S v1.6.0, corrected to them), in the DFT code (164 atoms): 726 s on 16 vCPUs (AMD EPYC).", "rev-vdW-DF2 points that relax a cluster, with the search for lower states (first steps chosen on PET-MAD-S v1.6.0, corrected to them), in the DFT code (164 atoms): 1,125 s on 16 vCPUs (AMD EPYC 9755).", "HSE06+D3(BJ) single point of a cluster on its slab, with the search for lower states, in the DFT code, 2 runs (164 atoms): 9,589 to 15,899 s each on 32 vCPUs (Intel Xeon).", "r²SCAN+rVV10 single points of a cluster lifted off its slab, with the search for lower states, in the DFT code, 2 runs (4 atoms): 262 to 660 s each on 8 vCPUs (AMD EPYC, Intel Xeon).", "PBEsol points that relax a cluster, with the search for lower states (first steps chosen on PET-OMat-S v1.0.0, corrected to them), in the DFT code (164 atoms): 569 s on 16 vCPUs (AMD EPYC).", "rev-vdW-DF2 points that relax a cluster, with the search for lower states (first steps chosen on PET-OMat-S v1.0.0, corrected to them), in the DFT code (164 atoms): 443 s on 16 vCPUs (AMD EPYC)."]}